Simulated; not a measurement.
{"material": "amorphous Mg₃₈Si₃₅Sc₂₇ oxide", "family": "silicate, aluminate and oxynitride glasses", "design": {"Al": 0, "Mg": 38, "Sr": 0, "La": 0, "Y": 0, "Sc": 27, "Ta": 0, "Ti": 0, "nitrogen": 0}, "nominal_atomic_percent": {"Mg": 15.29, "Si": 14.09, "Sc": 10.87, "O": 59.76}, "method": "One small cell of this glass, which a learned potential quenched from the melt. r²SCAN in the DFT code relaxed the atoms without spin, in a cell whose volume the potential had set, and HSE06 was run on the result. A gap lies between a cell's highest filled and lowest empty levels at Γ, so tail and defect states count. The formation energy is from the elements' crystals and O₂ and N₂ molecules, with no correction. The quench is many orders of magnitude faster than any real melt's, and the glass has no hydrogen or pores, so a deposited film may be denser or lighter. This composition may crystallise or unmix when it is really melted.", "check_against_measurements": "None of these values has been checked against measurements.", "atoms_in_the_cell": {"Mg": 12, "O": 46, "Sc": 8, "Si": 11}, "shows_crystalline_order": false, "formation_energy_ev_per_atom": -3.12, "r2scan_gap_ev": 4.24, "hse06_gap_ev": 5.314, "relaxation": {"converged": true, "steps": 7, "energy_change_ev": -0.107, "largest_force_left_ev_per_angstrom": 0.041}, "structure_from_the_learned_potential": {"cubic_cell_side_angstrom": 9.81, "positions_angstrom": {"Mg": [[6.287, 4.993, 8.27], [3.853, 7.155, 0.772], [5.482, 5.426, 2.51], [9.156, 8.616, 3.362], [4.373, 8.596, 3.14], [8.48, 0.246, 1.118], [7.541, 4.238, 4.414], [5.336, 9.61, 5.561], [3.834, 6.982, 7.238], [9.28, 7.003, 5.744], [3.328, 0.607, 8.19], [1.677, 4.319, 6.128]], "O": [[2.549, 6.107, 5.969], [1.201, 1.008, 4.894], [0.282, 7.11, 7.551], [6.896, 8.931, 9.584], [6.731, 0.065, 7.121], [8.765, 8.973, 5.603], [6.059, 3.969, 0.105], [7.666, 6.208, 5.145], [5.676, 6.328, 6.992], [1.962, 2.522, 2.387], [4.15, 3.909, 7.457], [1.354, 8.379, 9.545], [2.037, 1.012, 9.706], [3.718, 0.912, 6.161], [0.654, 9.652, 1.993], [9.231, 9.572, 8.133], [5.8, 6.928, 1.073], [9.302, 2.075, 1.121], [5.426, 7.79, 4.892], [4.331, 3.682, 2.528], [3.858, 6.733, 2.729], [4.545, 8.711, 8.072], [8.513, 3.546, 8.668], [3.469, 6.034, 8.986], [6.853, 3.732, 6.68], [2.885, 8.783, 4.573], [2.996, 3.418, 4.811], [7.533, 4.882, 2.457], [8.673, 1.77, 6.585], [1.9, 4.987, 3.066], [9.378, 3.595, 3.816], [0.328, 6.985, 3.922], [8.273, 8.008, 1.62], [5.127, 1.13, 9.063], [3.21, 3.5, 0.112], [1.848, 9.293, 7.066], [3.28, 8.987, 1.401], [5.505, 5.089, 4.616], [6.494, 2.475, 4.416], [6.636, 1.878, 1.732], [5.536, 0.269, 3.612], [8.203, 0.617, 3.243], [7.807, 6.323, 9.249], [9.455, 4.423, 6.526], [1.595, 4.231, 8.215], [0.092, 4.738, 0.787]], "Sc": [[9.645, 5.288, 2.765], [2.411, 6.73, 4.131], [0.24, 1.799, 3.311], [4.935, 3.387, 5.626], [7.88, 3.588, 0.91], [4.914, 2.598, 0.776], [1.229, 2.89, 0.45], [9.625, 5.354, 8.643]], "Si": [[3.176, 4.474, 8.627], [2.841, 3.658, 3.19], [5.839, 9.581, 8.529], [8.378, 3.301, 7.056], [6.088, 6.422, 5.429], [0.722, 8.575, 8.06], [2.364, 0.152, 5.555], [7.228, 7.421, 0.519], [1.84, 9.507, 0.88], [8.384, 0.182, 6.77], [6.702, 1.329, 3.282]]}}, "structure_relaxed_by_dft": {"cubic_cell_side_angstrom": 9.81, "positions_angstrom": {"Mg": [[6.296, 4.974, 8.264], [3.858, 7.112, 0.789], [5.48, 5.449, 2.548], [9.105, 8.618, 3.411], [4.389, 8.574, 3.125], [8.509, 0.23, 1.144], [7.519, 4.221, 4.412], [5.277, 9.566, 5.572], [3.865, 6.952, 7.232], [9.27, 6.981, 5.745], [3.334, 0.596, 8.195], [1.692, 4.346, 6.106]], "O": [[2.566, 6.125, 5.957], [1.211, 1.025, 4.902], [0.264, 7.106, 7.539], [6.889, 8.923, 9.558], [6.73, 0.079, 7.099], [8.748, 8.964, 5.591], [6.067, 3.953, 0.091], [7.673, 6.182, 5.127], [5.719, 6.329, 7.014], [1.943, 2.56, 2.381], [4.145, 3.959, 7.424], [1.308, 8.365, 9.543], [2.022, 0.997, 9.7], [3.709, 0.944, 6.184], [0.667, 9.65, 2.005], [9.225, 9.58, 8.117], [5.807, 6.913, 1.066], [9.305, 2.063, 1.14], [5.444, 7.763, 4.89], [4.315, 3.729, 2.497], [3.866, 6.716, 2.743], [4.555, 8.718, 7.988], [8.546, 3.564, 8.675], [3.489, 6.021, 8.985], [6.887, 3.754, 6.679], [2.93, 8.804, 4.594], [3.022, 3.408, 4.797], [7.541, 4.886, 2.457], [8.681, 1.785, 6.572], [1.885, 5.009, 3.132], [9.367, 3.581, 3.806], [0.308, 6.994, 3.926], [8.258, 8.023, 1.625], [5.124, 1.11, 9.068], [3.216, 3.472, 0.077], [1.849, 9.28, 7.067], [3.268, 8.955, 1.37], [5.504, 5.078, 4.64], [6.473, 2.478, 4.418], [6.614, 1.912, 1.759], [5.526, 0.258, 3.612], [8.194, 0.634, 3.25], [7.833, 6.309, 9.28], [9.471, 4.441, 6.52], [1.599, 4.246, 8.201], [0.102, 4.711, 0.802]], "Sc": [[9.645, 5.29, 2.775], [2.395, 6.774, 4.129], [0.235, 1.796, 3.3], [4.919, 3.381, 5.621], [7.876, 3.579, 0.944], [4.916, 2.606, 0.777], [1.209, 2.888, 0.444], [9.632, 5.372, 8.676]], "Si": [[3.173, 4.469, 8.619], [2.842, 3.687, 3.186], [5.835, 9.576, 8.505], [8.401, 3.321, 7.063], [6.106, 6.41, 5.448], [0.705, 8.568, 8.045], [2.374, 0.17, 5.56], [7.228, 7.423, 0.518], [1.829, 9.491, 0.873], [8.385, 0.193, 6.754], [6.684, 1.327, 3.294]]}}, "run_times": ["a learned potential's quench at 7 K/ps in LAMMPS, 4 melts to a run, 4 runs (398 to 400 atoms): 3,752 to 4,596 s each on 4 vCPUs (AMD EPYC).", "a learned potential's quench of 6 small cells in LAMMPS (77 atoms): 221 s on 4 vCPUs (AMD EPYC).", "r²SCAN relaxation, 6 runs (77 to 82 atoms): 38 to 66 s each on 16 vCPUs (Intel Xeon).", "r²SCAN single point, 6 runs (77 to 82 atoms): 7 to 13 s each on 16 vCPUs (Intel Xeon).", "HSE06 single point, 6 runs (77 to 82 atoms): 18 to 30 s each on 16 vCPUs (Intel Xeon)."]}